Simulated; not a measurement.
{"series": "Selective deposition: Ru(tmm)(CO)₃ [tricarbonyl(trimethylenemethane)ruthenium] on a layer of Hthd [2,2,6,6-tetramethyl-3,5-heptanedione (enol)] on each surface", "what_changes": "the surface", "about": "These values are gathered from the members' own records, and the series may have further members that aren't given here. A pair of members is compared in the methods that have both. The methods disagree on it if two put it in opposite orders, each by more than any stated margin, and it's otherwise too close to tell if one is within that margin. Signs are counted likewise. A percentage is null where the mean size is within the margin. Agreement between methods doesn't show that they're right.", "quantities": [{"quantity": "the whole precursor's adsorption energy on the full layer, in eV", "methods_and_checks": ["Plane-wave PAW DFT on slabs in the DFT code. Learned potentials proposed the structures, r²SCAN+rVV10 converged them, and any other method is a single point on those. Energies have no zero-point terms. Each member has the fastest of its searched reactions, by transition-state theory at 250 °C and 10 Pa, so the sort can change along the series. A product can fall back until its by-product leaves, or until a further step uses it up, which is assumed to take a second. An H atom that splits off an arriving molecule on a metal is assumed not to return. The layer is one packing in a small periodic cell, on an ideal slab, and a missing molecule repeats in every cell. A real layer has a range of gaps, and boundaries and dirt, and can spread aside to make room. A co-reactant can also change it, as by hydrolysing a silane's remaining ligands. So these numbers don't say whether a real film grows. No barrier in a layer has been checked against a measurement. Forty cases on layers were searched again, from another seed and with twice the effort. In r²SCAN+rVV10, 76 bound states moved by 0.06 eV on average (5% of the binding), and three were lower by 0.2 to 0.9 eV. 126 reactions' tops moved by 0.15 eV (13% of their mean distance from the gas's level): 12 were lower by 0.2 to 1.3 eV, and 14 higher by 0.2 to 1.0. So the fastest rate at 250 °C moved over a hundredfold on 17 of 75 faces. Both searches share their potentials and their rules for sites, and can miss the same path. These are calculated steps on ideal slabs, and no forecast of whether or where a film grows, even where the methods agree. A rule that we built on such steps called 22 of 50 published cases of selective deposition rightly (44%), where always saying “no selectivity” gets 25."], "members": [{"member": "amorphous SiO₂ with 4.1 OH per nm²", "r²SCAN+rVV10": -0.55, "rev-vdW-DF2": -0.5, "optB88-vdW": -0.75, "HSE06-D3(BJ)": -0.56, "ωB97M-V": -0.59}, {"member": "amorphous Si₃N₄ with 4.3 NH₂ and 4.3 NH per nm²", "r²SCAN+rVV10": -0.52, "rev-vdW-DF2": -0.45, "optB88-vdW": -0.69, "HSE06-D3(BJ)": -0.51, "ωB97M-V": -0.59}, {"member": "bare Ru(0001)", "r²SCAN+rVV10": -0.6, "rev-vdW-DF2": -0.46, "optB88-vdW": -0.73}]}, {"quantity": "the energy of the fastest reaction's top on the full layer, from the reactants, in eV"}, {"quantity": "the whole precursor's adsorption energy on the layer with one molecule missing, in eV", "methods_and_checks": ["Plane-wave PAW DFT on slabs in the DFT code. Learned potentials proposed the structures, r²SCAN+rVV10 converged them, and any other method is a single point on those. Energies have no zero-point terms. Each member has the fastest of its searched reactions, by transition-state theory at 250 °C and 10 Pa, so the sort can change along the series. A product can fall back until its by-product leaves, or until a further step uses it up, which is assumed to take a second. An H atom that splits off an arriving molecule on a metal is assumed not to return. The layer is one packing in a small periodic cell, on an ideal slab, and a missing molecule repeats in every cell. A real layer has a range of gaps, and boundaries and dirt, and can spread aside to make room. A co-reactant can also change it, as by hydrolysing a silane's remaining ligands. So these numbers don't say whether a real film grows. No barrier in a layer has been checked against a measurement. Forty cases on layers were searched again, from another seed and with twice the effort. In r²SCAN+rVV10, 76 bound states moved by 0.06 eV on average (5% of the binding), and three were lower by 0.2 to 0.9 eV. 126 reactions' tops moved by 0.15 eV (13% of their mean distance from the gas's level): 12 were lower by 0.2 to 1.3 eV, and 14 higher by 0.2 to 1.0. So the fastest rate at 250 °C moved over a hundredfold on 17 of 75 faces. Both searches share their potentials and their rules for sites, and can miss the same path. These are calculated steps on ideal slabs, and no forecast of whether or where a film grows, even where the methods agree. A rule that we built on such steps called 22 of 50 published cases of selective deposition rightly (44%), where always saying “no selectivity” gets 25."], "members": [{"member": "amorphous SiO₂ with 4.1 OH per nm²", "r²SCAN+rVV10": -0.82, "rev-vdW-DF2": -0.69, "optB88-vdW": -1.03, "HSE06-D3(BJ)": -0.84, "ωB97M-V": -0.88}, {"member": "amorphous Si₃N₄ with 4.3 NH₂ and 4.3 NH per nm²", "r²SCAN+rVV10": -0.77, "rev-vdW-DF2": -0.62, "optB88-vdW": -0.95, "HSE06-D3(BJ)": -0.79, "ωB97M-V": -0.89}, {"member": "bare Ru(0001)", "r²SCAN+rVV10": -1.24, "rev-vdW-DF2": -0.98, "optB88-vdW": -1.19}]}, {"quantity": "the energy of the fastest reaction's top on the layer with one molecule missing, from the reactants, in eV"}]}